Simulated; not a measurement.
{"material": "Pnma SrCaSi(100) on I-42d SiO₂(101)", "family": "junctions of semiconductors and insulators", "design": {"substrate": "SiO2 I-42d", "film": "SrCaSi", "fit": 1}, "method": "One abrupt interface between two stoichiometric slabs in vacuum, at 0 K, with the film strained to the substrate. Indices are on the axes of each space group's standard setting. Each crystal was relaxed beforehand in r²SCAN+rVV10 in VASP. The learned potential PET-MAD ranked its faces and endings, and with D3 chose the arrangement, and but for magnetic metals and some other magnets set the film's thinning and inner displacements and each slab's far face, which DFT holds as they are. r²SCAN+rVV10 in our DFT code (PAW, 480 eV, dipole correction) relaxed up to 6 Å on each side of the interface, and the same atoms of each slab alone, for up to three pairs of endings. The values are those of the pair with the highest work of separation less the cost of its two cuts, which is the potential's less what the bare slabs gain in DFT. Band edges are those of the unstrained bulk crystals in HSE06, plus any spin–orbit shift from r²SCAN in VASP, lined up by the atoms' potentials in each slab's middle, and followed to the interface along any field there.", "check_against_measurements": {"summary": "The valence offsets were compared with published measurements on 103 pairs, whatever face was measured, and the conduction offsets on 40, many of them derived from measured gaps. They were 0.91 and 0.93 eV off (root mean square). Half of the valence offsets were within 0.38 eV, but 19 missed by over 1 eV, and the worst by 3.9 eV. Sorted afterwards, those with a face that is said to be made neutral by a partly filled plane, or with a warning of a field, did no better than predicting no change, and those with a gap of over 6 eV were about 1.2 eV off. The work and the dipole are unchecked. About a fifth of the library was added after this comparison: most of its magnets, ordered alloys and semimetals, every crystal of over 24 atoms, and those with Pr, Nd or a noble gas.", "properties": {"valence offset": {"bar": "missed, with a mean error in a change of 0.92 eV, against a bar of 0.35 and 1.76 for predicting no change", "least_change_taken_as_resolved": "0.95 eV"}, "conduction offset": {"bar": "missed, with a mean error in a change of 0.70 eV, against a bar of 0.35 and 1.42 for predicting no change", "least_change_taken_as_resolved": "0.95 eV"}}}, "known_limit": "Our DFT code often warns that a k-mesh, which is shifted off Γ, lacks the crystal's symmetry. For 107 bulk crystals with that warning, the HSE06 gaps were within 0.1 eV of VASP's. Its effect on the slabs is untested.", "warnings": ["Nothing tests how far the two crystals would react in time, or whether this interface could be grown. Other faces, endings or oxygen contents can give very different values."], "caution": "Some of these results are doubtful; see the notes after them.", "substrate": {"formula": "SiO2", "space_group": "I-42d", "lattice_lengths_A": [4.886, 4.886, 7.298], "face": "(101)", "cells_in_the_ending": 2, "outer_planes_before_relaxing": "O, Si₂O₂ at 1.6 Å, O₂ at 2.0 Å, Si₂O₂ at 2.5 Å", "on_the_relaxed_bare_face": "each element's outermost atom lies at a depth of 0.0 Å for O and 1.2 Å for Si", "hse06_gap_eV": 7.83, "r2scan_rvv10_gap_without_spin_orbit_coupling_eV": 6.53, "spin_orbit_coupling_included": false, "bare_ionisation_energy_eV": 10.0, "bare_electron_affinity_eV": 2.17}, "film": {"formula": "SrCaSi", "space_group": "Pnma", "lattice_lengths_A": [8.066, 4.911, 9.105], "face": "(100)", "cells_in_the_ending": 1, "outer_planes_before_relaxing": "Sr, Ca at 1.0 Å, Si₂ at 1.8 Å, Ca at 2.7 Å", "on_the_relaxed_bare_face": "each element's outermost atom lies at a depth of 0.0 Å for Sr, 0.6 Å for Ca and 1.2 Å for Si", "note": "The lattice lengths are the unstrained crystal's, and the bare levels the strained film's.", "hse06_gap_eV": 0.84, "r2scan_rvv10_gap_without_spin_orbit_coupling_eV": 0.67, "spin_orbit_coupling_included": true, "bare_ionisation_energy_eV": 2.27, "bare_electron_affinity_eV": 1.43}, "fit": "1 cell of SrCaSi(100) on 2 of SiO₂(101), with [010] along [010], in 42.9 Å² and 96 atoms; the film is strained by −0.5% and −3.5% in the plane and +1.4% along its normal", "values": {"valence_offset_eV": 5.6, "conduction_offset_eV": -1.38, "work_of_separation_J_per_m2": 1.28, "shortest_distance_across_A": 2.23, "interface_dipole_eV": -2.13, "alignment": "straddling (type I), with the lower conduction edge in SrCaSi and the higher valence edge in SrCaSi"}, "standard_errors": {}, "definitions": {"valence_offset_eV": "The film's valence edge less the substrate's.", "conduction_offset_eV": "The film's conduction edge less the substrate's.", "work_of_separation_J_per_m2": "The energy to part the interface into two relaxed slabs, with the film still strained.", "shortest_distance_across_A": "The shortest distance between an atom of the substrate and one of the film.", "interface_dipole_eV": "How far joining raises the film's levels against the substrate's, from where a common vacuum level puts them."}, "search": ["the learned potential PET-MAD, with D3's dispersion, relaxed 32 placings of 2 pairs of endings, and has a work of separation of 2.69 J/m² for this one", "SiO₂(101) is made neutral by a partly filled outer plane, and ends, before relaxing and in 2 cells of its face, in O, Si₂O₂ at 1.6 Å, O₂ at 2.0 Å, Si₂O₂ at 2.5 Å", "SrCaSi ends, before relaxing and in one cell of its face, in Sr, Ca at 1.0 Å, Si₂ at 1.8 Å, Ca at 2.7 Å"], "other_endings": ["in the same DFT with SiO₂ ending in O, O at 0.4 Å, Si₂O at 0.9 Å, O₂ at 2.5 Å, which ranks 0.76 J/m² behind: valence offset +6.18 eV, conduction offset −0.80 eV, dipole −0.99 eV and work of separation 1.55 J/m², with a bare ionisation energy of 9.44 eV for SiO₂ and Ca–O nearest across (its joined cell's furthest atom, of Ca, moved 2.55 Å; less sure, for states deep in a bare slab's gap, a rearranged joined cell, a rearranged bare slab and a slab that may have changed form)"], "bonding": "shortest distance across 2.23 Å (Ca–O, the film's atom first); contacts within 1.17 times their covalent radii and 0.7 Å of both atoms' shortest: Ca–O 4.7 per nm² at 2.23–2.59 Å, Si–Si 2.3 per nm² at 2.33 Å, Sr–O 9.3 per nm² at 2.51–3.04 Å, Sr–Si 2.3 per nm² at 3.16 Å", "structure": {"cell_A": [[4.886, 0.0, 0.0], [0.0, 8.782, 0.0], [0.0, 0.0, 57.6]], "symbols": "O Si Si O O O O O O Si Si O O Si Si O O O O O O Si Si O O Si Si O O O O O O Si Si O O Si Si O O O O O O Si Si O O Si Si O O O O O O Si Si O Sr Ca Si Si Ca Sr Sr Ca Si Si Ca Sr Sr Ca Si Si Ca Sr Sr Ca Si Si Ca Sr Sr Ca Si Si Ca Sr Sr Ca Si Si Ca Sr", "substrate_atoms": 60, "positions_from_the_learned_potential_A": [[2.98, 2.51, 6.64], [4.62, 6.59, 8.7], [2.4, 2.22, 8.04], [3.55, 5.54, 8.24], [1.16, 1.14, 8.21], [1.74, 3.58, 8.82], [4.25, 8.09, 8.73], [1.18, 6.15, 9.07], [3.54, 1.76, 9.18], [2.33, 4.97, 9.21], [4.84, 0.84, 9.19], [2.95, 5.14, 10.69], [0.5, 0.66, 10.7], [0.0, 0.63, 12.24], [2.44, 5.02, 12.24], [3.66, 8.36, 12.31], [1.22, 3.97, 12.31], [1.92, 6.46, 12.74], [4.36, 2.07, 12.74], [1.22, 0.16, 13.18], [3.66, 4.56, 13.18], [2.44, 7.9, 13.25], [4.89, 3.5, 13.25], [2.97, 7.82, 14.77], [0.53, 3.43, 14.77], [0.0, 3.35, 16.3], [2.44, 7.74, 16.3], [3.66, 2.3, 16.37], [1.22, 6.69, 16.37], [1.92, 0.39, 16.8], [4.36, 4.78, 16.8], [1.22, 2.88, 17.24], [3.66, 7.27, 17.24], [2.44, 1.83, 17.31], [4.89, 6.22, 17.31], [2.97, 1.75, 18.83], [0.53, 6.14, 18.83], [0.0, 6.06, 20.36], [2.44, 1.67, 20.36], [3.66, 5.01, 20.43], [1.22, 0.62, 20.43], [1.92, 3.11, 20.86], [4.36, 7.5, 20.86], [1.21, 5.61, 21.31], [3.66, 1.2, 21.34], [2.43, 4.56, 21.33], [0.0, 0.15, 21.36], [2.89, 4.56, 22.9], [0.58, 8.76, 22.88], [0.34, 8.48, 24.43], [2.19, 4.24, 24.29], [4.09, 7.36, 24.7], [0.7, 3.61, 24.03], [2.19, 5.52, 25.32], [4.83, 1.16, 25.11], [1.7, 8.1, 25.25], [3.07, 3.04, 25.0], [2.89, 7.01, 25.79], [4.69, 2.81, 25.14], [0.36, 3.23, 26.56], [4.1, 3.3, 50.96], [4.09, 6.98, 50.33], [1.65, 5.11, 49.72], [4.11, 0.78, 49.04], [1.66, 2.26, 48.52], [1.66, 7.63, 47.56], [4.11, 4.47, 47.17], [4.11, 1.0, 46.06], [1.66, 2.58, 45.46], [4.1, 6.97, 45.12], [1.66, 5.42, 44.46], [1.66, 0.1, 43.42], [4.1, 3.27, 43.07], [4.1, 6.74, 42.03], [1.66, 5.18, 41.37], [4.1, 0.79, 41.03], [1.66, 2.35, 40.37], [1.66, 7.66, 39.33], [4.1, 4.49, 38.98], [4.11, 1.03, 37.94], [1.66, 2.58, 37.28], [4.1, 6.97, 36.94], [1.66, 5.42, 36.28], [1.66, 0.1, 35.24], [4.1, 3.27, 34.89], [4.1, 6.74, 33.85], [1.66, 5.18, 33.19], [4.1, 0.79, 32.86], [1.65, 2.37, 32.34], [1.69, 7.73, 31.06], [4.0, 4.58, 30.73], [4.13, 1.21, 29.74], [1.72, 2.8, 29.56], [3.51, 7.17, 28.08], [1.14, 5.05, 27.59], [1.94, 1.28, 26.87]], "relaxed_positions_A": [[2.98, 2.51, 6.64], [4.62, 6.59, 8.7], [2.4, 2.22, 8.04], [3.55, 5.54, 8.24], [1.16, 1.14, 8.21], [1.74, 3.58, 8.82], [4.25, 8.09, 8.73], [1.18, 6.15, 9.07], [3.54, 1.76, 9.18], [2.33, 4.97, 9.21], [4.84, 0.84, 9.19], [2.95, 5.14, 10.69], [0.5, 0.66, 10.7], [0.0, 0.63, 12.24], [2.44, 5.02, 12.24], [3.66, 8.36, 12.31], [1.22, 3.97, 12.31], [1.92, 6.46, 12.74], [4.36, 2.07, 12.74], [1.22, 0.16, 13.18], [3.66, 4.56, 13.18], [2.44, 7.9, 13.25], [4.89, 3.5, 13.25], [2.97, 7.82, 14.77], [0.53, 3.43, 14.77], [0.0, 3.35, 16.3], [2.44, 7.74, 16.3], [3.66, 2.3, 16.37], [1.22, 6.69, 16.37], [1.92, 0.39, 16.8], [4.36, 4.78, 16.8], [1.22, 2.88, 17.24], [3.66, 7.27, 17.24], [2.44, 1.83, 17.31], [4.89, 6.22, 17.31], [2.97, 1.75, 18.83], [0.53, 6.14, 18.83], [0.0, 6.06, 20.36], [2.44, 1.67, 20.36], [3.66, 5.01, 20.43], [1.22, 0.62, 20.43], [1.92, 3.11, 20.86], [4.36, 7.5, 20.86], [1.22, 5.61, 21.29], [3.67, 1.2, 21.32], [2.43, 4.56, 21.36], [0.01, 0.14, 21.38], [2.91, 4.58, 22.9], [0.6, 8.74, 22.88], [0.36, 8.47, 24.45], [2.22, 4.24, 24.32], [4.11, 7.34, 24.68], [0.74, 3.6, 24.02], [2.23, 5.52, 25.33], [4.87, 1.16, 25.07], [1.74, 8.09, 25.23], [3.12, 3.04, 24.98], [2.93, 7.02, 25.82], [4.73, 2.8, 25.14], [0.43, 3.23, 26.54], [4.08, 3.34, 51.02], [4.08, 7.02, 50.4], [1.64, 5.15, 49.78], [4.09, 0.82, 49.11], [1.64, 2.3, 48.58], [1.64, 7.68, 47.62], [4.09, 4.51, 47.23], [4.09, 1.05, 46.13], [1.64, 2.62, 45.52], [4.08, 7.01, 45.19], [1.64, 5.46, 44.52], [1.64, 0.14, 43.48], [4.09, 3.31, 43.14], [4.08, 6.78, 42.1], [1.64, 5.23, 41.43], [4.09, 0.84, 41.1], [1.64, 2.39, 40.43], [1.64, 7.7, 39.39], [4.09, 4.53, 39.05], [4.09, 1.07, 38.01], [1.64, 2.62, 37.34], [4.08, 7.01, 37.01], [1.64, 5.46, 36.34], [1.64, 0.14, 35.31], [4.09, 3.31, 34.96], [4.08, 6.78, 33.92], [1.64, 5.23, 33.26], [4.09, 0.84, 32.92], [1.63, 2.46, 32.39], [1.67, 7.84, 31.21], [3.96, 4.65, 30.72], [4.09, 1.26, 29.79], [1.68, 2.83, 29.6], [3.52, 7.23, 28.06], [1.12, 5.05, 27.62], [1.82, 1.19, 27.01]], "largest_force_eV_per_A": 0.067}, "notes_on_the_results": {"warnings": ["Alone, the slab of SiO₂ has states deep in its gap, as a face that isn't fully reconstructed does. Its bare levels, the dipole and the work may therefore be far from a real surface's, and so may the line-up where the crystals hardly bond.", "Alone, the slab of SiO₂ has rearranged, moving an atom of Si by 2.1 Å. Its bare levels are that slab's, and the work is measured against it."]}, "run_times": ["structure search with the learned potential PET-MAD and D3 (96 atoms): 326 s on 16 vCPUs (AMD EPYC).", "r²SCAN+rVV10 potentials and edges of a bulk crystal in our DFT code, 2 runs (6 to 12 atoms): 6 s each on 16 vCPUs (AMD EPYC).", "HSE06 band edges of a bulk crystal in our DFT code, 2 runs (6 to 12 atoms): 8 to 9 s each on 16 vCPUs (AMD EPYC).", "r²SCAN+rVV10 relaxation of a slab in our DFT code, 5 runs (36 to 96 atoms): 37 to 257 s each on 16 vCPUs (AMD EPYC).", "r²SCAN+rVV10 single point of a slab in our DFT code, 5 runs (36 to 96 atoms): 19 to 88 s each on 16 vCPUs (AMD EPYC)."]}